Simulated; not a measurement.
{"series": "Adsorption of the dimethylaminosilanes on hydroxylated monoclinic HfO₂(-111), with 2.3 terminal OH and 2.3 bridging OH per nm²", "what_changes": "the number of amino groups", "about": "These values are gathered from the members' own records, and the series may have further members that aren't given here. A pair of members is compared in the methods that have both. The methods disagree on it if two put it in opposite orders, each by more than any stated margin, and it's otherwise too close to tell if one is within that margin. Signs are counted likewise. A percentage is null where the mean size is within the margin. Agreement between methods doesn't show that they're right.", "quantities": [{"quantity": "adsorption energy, in eV", "methods_and_checks": ["Plane-wave PAW DFT, with one adsorbate in a periodic slab's cell. A learned potential proposed the poses, r²SCAN+rVV10 relaxed the best, and the other functionals took its lowest structure, which they relaxed again on metals and left as it was elsewhere, so another form may be lower in them. Each value is for the lowest structure found in which the adsorbate stays whole, counted from the clean slab and the free adsorbate, and is negative for binding. A member that reacted in every start, or in effect in its lowest structure, is missing. Reactions weren't searched for and no barrier was calculated, so a member with no remark on a lower product may be only metastable too. Members can also differ in their cell, as each one's coverage shows, and unlike surfaces in their slab's thickness and in how fully they're ended."], "members": [{"member": "SiH4", "note": "0.8 per nm²; Si bonded to the surface's O at 1.71 Å; its class is unchecked against measurements", "r²SCAN+rVV10": -0.57, "rev-vdW-DF2": -0.28, "RPBE-D3": -0.11, "HSE06-D3": -0.71, "ωB97M-V": -0.48}, {"member": "SiH3(NMe2)", "note": "0.8 per nm²; H bonded to the surface's Hf at 2.08 Å; its class is unchecked against measurements", "r²SCAN+rVV10": -1.53, "rev-vdW-DF2": -1.1, "RPBE-D3": -0.95, "HSE06-D3": -1.71, "ωB97M-V": -1.52}, {"member": "SiH2(NMe2)2", "note": "0.8 per nm²; Si bonded to the surface's O at 1.72 Å, with 1 Hf–O bond of the slab opened; its class is unchecked against measurements", "r²SCAN+rVV10": -1.52, "rev-vdW-DF2": -1.06, "RPBE-D3": -1.02, "HSE06-D3": -1.73, "ωB97M-V": -1.56}, {"member": "SiH(NMe2)3", "note": "0.8 per nm²; N bonded to the surface's Hf at 2.53 Å, hydrogen-bonded; its class is unchecked against measurements", "r²SCAN+rVV10": -1.37, "rev-vdW-DF2": -1.04, "RPBE-D3": -1.15, "HSE06-D3": -1.45, "ωB97M-V": -1.48}], "agreement": {"margin": 0.05, "all methods": {"on_each_member's_sign": {"agree": 4, "disagree": 0}, "on_each_pair's_order": {"agree": 3, "disagree": 2, "too_close_to_tell": 1}}, "rev-vdW-DF2 against r²SCAN+rVV10": {"on_each_member's_sign": {"agree": 4, "disagree": 0}, "on_each_pair's_order": {"agree": 4, "disagree": 0, "too_close_to_tell": 2}, "mean_difference": 0.377, "mean_absolute_difference_as_percent_of_the_mean_size": 30.3, "mean_absolute_difference_in_changes_between_members_as_percent_of_their_mean_size": 20.1}, "RPBE-D3 against r²SCAN+rVV10": {"on_each_member's_sign": {"agree": 4, "disagree": 0}, "on_each_pair's_order": {"agree": 3, "disagree": 2, "too_close_to_tell": 1}, "mean_difference": 0.44, "mean_absolute_difference_as_percent_of_the_mean_size": 35.3, "mean_absolute_difference_in_changes_between_members_as_percent_of_their_mean_size": 37.0}, "HSE06-D3 against r²SCAN+rVV10": {"on_each_member's_sign": {"agree": 4, "disagree": 0}, "on_each_pair's_order": {"agree": 5, "disagree": 0, "too_close_to_tell": 1}, "mean_difference": -0.152, "mean_absolute_difference_as_percent_of_the_mean_size": 12.2, "mean_absolute_difference_in_changes_between_members_as_percent_of_their_mean_size": 14.2}, "ωB97M-V against r²SCAN+rVV10": {"on_each_member's_sign": {"agree": 4, "disagree": 0}, "on_each_pair's_order": {"agree": 4, "disagree": 0, "too_close_to_tell": 2}, "mean_difference": -0.0125, "mean_absolute_difference_as_percent_of_the_mean_size": 5.0, "mean_absolute_difference_in_changes_between_members_as_percent_of_their_mean_size": 21.5}}}]}